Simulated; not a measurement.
{"series": "Single impacts of Ar on Si(100)-(2×1), with one Br on each dimer atom, along the normal, aimed at a point 0.1 Å from the middle of the widest gap between the top atoms", "what_changes": "the impact's energy", "about": "These values are gathered from the members' own records, and the series may have further members that aren't given here. A pair of members is compared in the methods that have both. The methods disagree on it if two put it in opposite orders, each by more than any stated margin, and it's otherwise too close to tell if one is within that margin. Signs are counted likewise. A percentage is null where the mean size is within the margin. Agreement between methods doesn't show that they're right.", "quantities": [{"quantity": "the share of its energy that the projectile takes away, in %", "methods_and_checks": ["Each value is from one trajectory of a neutral atom into a slab at rest, by Born–Oppenheimer dynamics in VASP in the functional that is named. It hasn't been checked against measurements. The periodic cells are small, which can change what leaves and the damage. Such cells were tested against much larger ones with Ar, on a learned potential. Where either cell lost an atom off its top, both lost as many in about 70%. The counts of broken bonds differed by 28% of their mean. Bonds are judged by distance."], "members": [{"member": "15 eV", "note": "In r²SCAN: The Ar is reflected, and keeps 0.52 eV (3.5% of its energy). Nothing else leaves within 784 fs. No bond is left broken or new. Its own record lists a doubt.", "r²SCAN": 3.5}, {"member": "25 eV", "note": "In r²SCAN: The Ar is still trapped at the end, and once relaxed lies 3.3 Å beneath the host's top, 2.84 Å from the nearest Si. Nothing leaves within 574 fs. Once relaxed, atoms of the slab that have moved by over 1 Å: 2 Si (the deepest began 8.0 Å beneath the host's top), of which 1 took a like atom's place. The furthest move is 5.51 Å. Bonds between its remaining atoms that are broken: 6 Si–Si. New ones: 8 Si–Si (2.31 to 2.50 Å). Its own record lists a doubt.", "r²SCAN": 0.0}, {"member": "35 eV", "note": "In r²SCAN: The Ar hasn't left by the end, when it's 3.1 Å beneath the host's top, with 0.0 eV of kinetic energy. Knocked out through the back: Si. The impact reaches the slab's back, so the slab wasn't relaxed. Its own record lists a doubt.", "r²SCAN": 0.0}, {"member": "50 eV", "note": "In r²SCAN: The Ar hasn't left by the end, when it's 3.3 Å beneath the host's top, with 0.0 eV of kinetic energy. Knocked out through the back: Si. The impact reaches the slab's back, so the slab wasn't relaxed. Its own record lists a doubt.", "r²SCAN": 0.0}, {"member": "75 eV", "note": "In r²SCAN: The Ar hasn't left by the end, when it's 2.9 Å beneath the host's top, with 0.0 eV of kinetic energy. Knocked out through the back: Si. The impact reaches the slab's back, so the slab wasn't relaxed. Its own record lists a doubt.", "r²SCAN": 0.0, "PBEsol": 0.0, "RPBE": 0.0}]}, {"quantity": "the projectile's greatest depth beneath the host's highest atom, in Å", "methods_and_checks": ["Each value is from one trajectory of a neutral atom into a slab at rest, by Born–Oppenheimer dynamics in VASP in the functional that is named. It hasn't been checked against measurements."], "members": [{"member": "15 eV", "note": "Its own record lists a doubt.", "r²SCAN": 1.15}, {"member": "25 eV", "note": "Its own record lists a doubt.", "r²SCAN": 4.2}, {"member": "35 eV", "note": "Its own record lists a doubt.", "r²SCAN": 4.21}, {"member": "50 eV", "note": "Its own record lists a doubt.", "r²SCAN": 3.99}, {"member": "75 eV", "note": "Its own record lists a doubt.", "r²SCAN": 3.91, "PBEsol": 4.26, "RPBE": 4.05}]}, {"quantity": "the greatest kinetic energy of any of the slab's atoms, in eV", "methods_and_checks": ["Each value is from one trajectory of a neutral atom into a slab at rest, by Born–Oppenheimer dynamics in VASP in the functional that is named. It hasn't been checked against measurements."], "members": [{"member": "15 eV", "note": "Its own record lists a doubt.", "r²SCAN": 2.69}, {"member": "25 eV", "note": "Its own record lists a doubt.", "r²SCAN": 11.69}, {"member": "35 eV", "note": "Its own record lists a doubt.", "r²SCAN": 21.79}, {"member": "50 eV", "note": "Its own record lists a doubt.", "r²SCAN": 36.71}, {"member": "75 eV", "note": "Its own record lists a doubt.", "r²SCAN": 61.08, "PBEsol": 62.31, "RPBE": 61.02}]}, {"quantity": "the potential energy at the step with the greatest force on the projectile, in eV", "methods_and_checks": ["Single points in VASP on structures from one r²SCAN trajectory for each member, counted from the slab at rest and the projectile far away. All the methods share those structures, and what an impact leaves is partly chance, so their agreement doesn't make a jump between members a trend. No such energy has been checked against a measurement."], "members": [{"member": "15 eV", "note": "Its own record lists a doubt.", "r²SCAN": 9.13, "r²SCAN+rVV10": 8.92, "PBEsol": 8.3, "RPBE": 9.61}, {"member": "25 eV", "note": "Its own record lists a doubt.", "r²SCAN": 13.77, "r²SCAN+rVV10": 13.57, "PBEsol": 12.86, "RPBE": 14.31}, {"member": "35 eV", "note": "Its own record lists a doubt.", "r²SCAN": 18.07, "r²SCAN+rVV10": 17.88, "PBEsol": 17.13, "RPBE": 18.64}, {"member": "50 eV", "note": "Its own record lists a doubt.", "r²SCAN": 24.66, "r²SCAN+rVV10": 24.48, "PBEsol": 23.64, "RPBE": 25.25}, {"member": "75 eV", "note": "Its own record lists a doubt.", "r²SCAN": 35.1, "r²SCAN+rVV10": 34.91, "PBEsol": 33.92, "RPBE": 35.66}], "agreement": {"margin": 0.2, "all methods": {"on_each_member's_sign": {"agree": 5, "disagree": 0}, "on_each_pair's_order": {"agree": 10, "disagree": 0}}, "r²SCAN+rVV10 against r²SCAN": {"on_each_member's_sign": {"agree": 5, "disagree": 0}, "on_each_pair's_order": {"agree": 10, "disagree": 0}, "mean_difference": -0.194, "mean_absolute_difference_as_percent_of_the_mean_size": 1.0, "mean_absolute_difference_in_changes_between_members_as_percent_of_their_mean_size": 0.1}, "PBEsol against r²SCAN": {"on_each_member's_sign": {"agree": 5, "disagree": 0}, "on_each_pair's_order": {"agree": 10, "disagree": 0}, "mean_difference": -0.976, "mean_absolute_difference_as_percent_of_the_mean_size": 4.8, "mean_absolute_difference_in_changes_between_members_as_percent_of_their_mean_size": 1.3}, "RPBE against r²SCAN": {"on_each_member's_sign": {"agree": 5, "disagree": 0}, "on_each_pair's_order": {"agree": 10, "disagree": 0}, "mean_difference": 0.548, "mean_absolute_difference_as_percent_of_the_mean_size": 2.7, "mean_absolute_difference_in_changes_between_members_as_percent_of_their_mean_size": 0.4}}}]}